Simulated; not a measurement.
{"formula": "YZrPt", "space_group": "Pnma", "property": "Bader charges", "method": {"name": "r²SCAN, with Bader's analysis of the density", "program": "our DFT code", "known_error": "In our tests on over 100 crystals, our DFT code's and VASP's mean charges of an element differed by 0.01 e in the median, and by about 0.3 e at most, in perchlorates, where our DFT code's match a calculation with all the electrons."}, "notes": ["A Bader charge is not an oxidation state: in a salt it's usually smaller, and in an alloy it also counts how the atoms share the space.", "Our own script averages the atoms' charges, and gives any maximum of the density on a bond between two like atoms of a non-metal or metalloid to those atoms.", "Electrons between the atoms, as in an electride, count as an atom's unless the density has a maximum there.", "The values leave out spin–orbit coupling."], "caution": "The crystal's structure or ground state is in some doubt; see the notes after the results.", "structure": {"cell": {"a": 7.165, "b": 4.693, "c": 8.17}, "sites": [["Y", "4c", 0.0163, 0.25, 0.1773], ["Zr", "4c", 0.1467, 0.25, 0.5817], ["Pt", "4c", 0.2745, 0.25, 0.908]], "relaxed_in": "r²SCAN", "starting_structure": "a guess, made by putting other elements into another crystal's structure, and relaxing or resizing it with learned potentials"}, "values": {"mean_charges_e": {"Y": 1.59, "Zr": 1.38, "Pt": -2.98}, "mean_basin_volumes_Å3": {"Y": 16.7, "Zr": 16.4, "Pt": 35.6}}, "ground_state": {"method": "r²SCAN", "program": "our DFT code", "energy_above_hull_meV_per_atom": 0, "magnetic_order": "none"}, "notes_on_the_results": {"notes": ["The remaining notes are on the crystal's structure and ground state.", "Learned potentials relaxed some other structures of this formula and put them higher, and DFT didn't calculate them, so one may still be lower."]}, "run_times": {"this_property": ["Our DFT code, r²SCAN single point with Bader charges (12 atoms, 320 k-points): 14 s on 16 vCPUs (AMD EPYC)."]}}